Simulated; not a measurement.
{"material": "P-3m1 HfTe₂(0001) on P4/nmm Bi₂OS₂(001)", "family": "metals on semiconductors and insulators", "design": {"substrate": "Bi2OS2", "film": "HfTe2", "fit": 1}, "method": "One abrupt interface between two stoichiometric slabs in vacuum, at 0 K, with the film strained to the substrate. Indices are on the axes of each space group's standard setting. Each crystal was relaxed beforehand in r²SCAN+rVV10 in VASP. The learned potential PET-MAD ranked its faces and endings, and with D3 chose the arrangement, and but for magnetic metals and some other magnets set the film's thinning and inner displacements and each slab's far face, which DFT holds as they are. r²SCAN+rVV10 in our DFT code (PAW, 480 eV, dipole correction) relaxed up to 6 Å on each side of the interface, and the same atoms of each slab alone, for up to three pairs of endings. The values are those of the pair with the highest work of separation less the cost of its two cuts, which is the potential's less what the bare slabs gain in DFT. Band edges are those of the unstrained bulk crystals in HSE06, plus any spin–orbit shift, lined up by the atoms' potentials in each slab's middle, and followed to the interface along any field there. The spin–orbit shifts of Bi₂OS₂ are HSE06's own, on that build. They're how far the whole zone's edges move, against the mean potential, when the coupling is turned on.", "check_against_measurements": {"summary": "The barriers were compared with published measurements on 249 pairs, whatever face was measured and with a pair's two barriers related by its measured gap, and were 0.45 eV off for electrons and 0.53 for holes (root mean square), with the largest misses on wide gaps. Their differences between two substrates under one metal beat predicting none, though for electrons only narrowly without the gaps of over 5 eV, but those between two metals on one substrate didn't: they were 0.44 eV off against 0.38, though 70% of those measured at 0.2 eV or more had the right sign. The works were compared with those of 62 pairs, mostly from liquid drops on ceramics or glass and then raised by 28% (the median by which the solid metals' calculated surface energies exceed their liquids' measured surface tensions), and were 0.76 J/m² too high on average, most of all on nitrides, SiC and diamond, and their differences were worse than predicting none (1.04 against 0.54 J/m²). The dipole is unchecked. Where two metals' barriers were calculated to differ by 0.65 eV or more, the measured difference was typically a third of that, so a ranking of metals is the calculation's, and may not hold in real contacts. The 25 electron barriers that were calculated at 0.6 eV or less, with 1.5 eV or more for holes, were 0.5 eV too low on average. About a fifth of the library was added after this comparison: most of its magnets, ordered alloys and semimetals, every crystal of over 24 atoms, and those with Pr, Nd or a noble gas. Eleven electron barriers with those metals, seven of them Cr's, were then 0.77 eV off, or 0.43 without Cr on BN, which was 2.2 eV too low. Three more were stopped unfinished.", "properties": {"electron barrier": {"bar": "missed, with an error in a change of substrate of 0.63 eV, against a bar of 0.40 and 1.31 for predicting no change", "least_change_taken_as_resolved": "0.65 eV"}, "hole barrier": {"bar": "missed, with an error in a change of substrate of 0.80 eV, against a bar of 0.40 and 1.71 for predicting no change", "least_change_taken_as_resolved": "0.8 eV"}}, "failed": {"a barrier's change between two metals on one substrate": "an error of 0.44 eV, against a bar of 0.40 and 0.38 for predicting no change", "work of separation": "an error in a change of 1.04 J/m², against a bar of 0.45 and 0.54 for predicting no change"}}, "known_limit": "Against measurements of liquid metals on crystals with a gap, this method's works of separation did worse than predicting no change. They are those of ideal, clean faces, and can be many times the measured ones, above all on diamond, SiC and nitrides.", "warnings": ["Nothing tests how far the two crystals would react in time, or whether this interface could be grown. Other faces, endings or oxygen contents can give very different values."], "caution": "Some of these results are doubtful; see the notes after them.", "substrate": {"formula": "Bi2OS2", "space_group": "P4/nmm", "lattice_lengths_A": [3.951, 3.951, 13.92], "face": "(001)", "cells_in_the_ending": 1, "outer_planes_before_relaxing": "S, Bi at 0.4 Å, S at 2.9 Å", "on_the_relaxed_bare_face": "each element's outermost atom lies at a depth of 0.0 Å for S, 0.3 Å for Bi and 5.4 Å for O", "hse06_gap_eV": 0.66, "r2scan_rvv10_gap_without_spin_orbit_coupling_eV": 1.16, "spin_orbit_coupling_included": true, "bare_ionisation_energy_eV": 5.45, "bare_electron_affinity_eV": 4.79}, "film": {"formula": "HfTe2", "space_group": "P-3m1", "lattice_lengths_A": [3.964, 3.964, 6.768], "face": "(0001)", "cells_in_the_ending": 1, "outer_planes_before_relaxing": "Te, Hf at 1.7 Å", "on_the_relaxed_bare_face": "each element's outermost atom lies at a depth of 0.0 Å for Te and 1.8 Å for Hf", "note": "The lattice lengths are the unstrained crystal's, and the bare levels the strained film's.", "bare_work_function_eV": 4.79}, "fit": "6 cells of HfTe₂(0001) on 5 of Bi₂OS₂(001), with [11-20] along [100], in 78.0 Å² and 136 atoms; the film is strained by −0.3% and −4.1% in the plane and +1.9% along its normal", "values": {"electron_barrier_eV": 0.04, "hole_barrier_eV": 0.62, "work_of_separation_J_per_m2": 0.31, "shortest_distance_across_A": 3.7, "interface_dipole_eV": -0.04}, "standard_errors": {}, "definitions": {"electron_barrier_eV": "The substrate's conduction edge less the Fermi level.", "hole_barrier_eV": "The Fermi level less the substrate's valence edge.", "work_of_separation_J_per_m2": "The energy to part the interface into two relaxed slabs, with the film still strained.", "shortest_distance_across_A": "The shortest distance between an atom of the substrate and one of the film.", "interface_dipole_eV": "How far joining raises the film's levels against the substrate's, from where a common vacuum level puts them."}, "search": ["the learned potential PET-MAD, with D3's dispersion, relaxed 32 placings, and has a work of separation of 0.30 J/m² for this one", "Bi₂OS₂ ends, before relaxing and in one cell of its face, in S, Bi at 0.4 Å, S at 2.9 Å", "HfTe₂ ends, before relaxing and in one cell of its face, in Te, Hf at 1.7 Å"], "other_endings": [], "bonding": "shortest distance across 3.70 Å (Te–S, the film's atom first); contacts within 1.17 times their covalent radii and 0.7 Å of both atoms' shortest: none", "structure": {"cell_A": [[3.951, 0.0, 0.0], [0.0, 19.754, 0.0], [0.0, 0.0, 51.84]], "symbols": "S Bi S Bi O O Bi S Bi S S Bi S Bi O O Bi S Bi S S Bi S Bi O O Bi S Bi S S Bi S Bi O O Bi S Bi S S Bi S Bi O O Bi S Bi S S Bi S Bi O O Bi S Bi S S Bi S Bi O O Bi S Bi S S Bi S Bi O O Bi S Bi S S Bi S Bi O O Bi S Bi S S Bi S Bi O O Bi S Bi S Te Hf Te Te Hf Te Te Hf Te Te Hf Te Te Hf Te Te Hf Te Te Hf Te Te Hf Te Te Hf Te Te Hf Te Te Hf Te Te Hf Te", "substrate_atoms": 100, "positions_from_the_learned_potential_A": [[0.0, 1.98, 6.6], [1.97, 0.0, 6.94], [1.98, 0.0, 9.43], [0.0, 1.98, 10.76], [0.0, 0.0, 12.02], [1.98, 1.98, 12.02], [1.98, 0.0, 13.27], [0.0, 1.98, 14.62], [0.0, 1.98, 17.13], [1.98, 0.0, 17.49], [0.0, 1.98, 20.46], [1.98, 0.0, 20.83], [1.98, 0.0, 23.33], [0.0, 1.98, 24.68], [0.0, 0.0, 25.94], [1.98, 1.98, 25.94], [1.98, 0.0, 27.19], [0.0, 1.98, 28.53], [3.95, 1.99, 31.01], [1.99, 19.72, 31.26], [0.0, 5.93, 6.6], [1.97, 3.95, 6.94], [1.98, 3.95, 9.43], [0.0, 5.93, 10.76], [0.0, 3.95, 12.02], [1.98, 5.93, 12.02], [1.98, 3.95, 13.27], [0.0, 5.93, 14.62], [0.0, 5.93, 17.13], [1.98, 3.95, 17.49], [0.0, 5.93, 20.46], [1.98, 3.95, 20.83], [1.98, 3.95, 23.33], [0.0, 5.93, 24.68], [0.0, 3.95, 25.94], [1.98, 5.93, 25.94], [1.98, 3.95, 27.19], [0.0, 5.9, 28.49], [3.95, 5.93, 30.98], [1.99, 3.94, 31.33], [0.0, 9.88, 6.6], [1.97, 7.9, 6.94], [1.98, 7.9, 9.43], [0.0, 9.88, 10.76], [0.0, 7.9, 12.02], [1.98, 9.88, 12.02], [1.98, 7.9, 13.27], [0.0, 9.88, 14.62], [0.0, 9.88, 17.13], [1.98, 7.9, 17.49], [0.0, 9.88, 20.46], [1.98, 7.9, 20.83], [1.98, 7.9, 23.33], [0.0, 9.88, 24.68], [0.0, 7.9, 25.94], [1.98, 9.88, 25.94], [1.98, 7.9, 27.19], [0.0, 9.9, 28.5], [3.95, 9.9, 30.99], [1.99, 7.89, 31.09], [0.0, 13.83, 6.6], [1.97, 11.85, 6.94], [1.98, 11.85, 9.43], [0.0, 13.83, 10.76], [0.0, 11.85, 12.02], [1.98, 13.83, 12.02], [1.98, 11.85, 13.27], [0.0, 13.83, 14.62], [0.0, 13.83, 17.13], [1.98, 11.85, 17.49], [0.0, 13.83, 20.46], [1.98, 11.85, 20.83], [1.98, 11.85, 23.33], [0.0, 13.83, 24.68], [0.0, 11.85, 25.94], [1.98, 13.83, 25.94], [1.98, 11.85, 27.19], [0.0, 13.82, 28.52], [3.95, 13.85, 31.01], [1.99, 11.84, 31.33], [0.0, 17.78, 6.6], [1.97, 15.8, 6.94], [1.98, 15.8, 9.43], [0.0, 17.78, 10.76], [0.0, 15.8, 12.02], [1.98, 17.78, 12.02], [1.98, 15.8, 13.27], [0.0, 17.78, 14.62], [0.0, 17.78, 17.13], [1.98, 15.8, 17.49], [0.0, 17.78, 20.46], [1.98, 15.8, 20.83], [1.98, 15.8, 23.33], [0.0, 17.78, 24.68], [0.0, 15.8, 25.94], [1.98, 17.78, 25.94], [1.98, 15.8, 27.19], [0.0, 17.78, 28.47], [3.95, 17.8, 30.97], [1.99, 15.81, 31.23], [0.09, 15.8, 45.24], [2.07, 16.86, 43.45], [2.07, 14.65, 41.67], [0.08, 15.72, 38.31], [2.06, 16.76, 36.5], [2.06, 14.52, 34.76], [2.07, 12.51, 45.24], [0.09, 13.57, 43.45], [0.09, 11.36, 41.67], [2.06, 12.43, 38.37], [0.08, 13.47, 36.56], [0.08, 11.24, 34.79], [0.09, 9.21, 45.24], [2.07, 10.28, 43.45], [2.07, 8.07, 41.67], [0.08, 9.13, 38.4], [2.06, 10.19, 36.61], [2.06, 7.98, 34.83], [2.07, 5.92, 45.24], [0.09, 6.99, 43.45], [0.09, 4.78, 41.67], [2.06, 5.82, 38.39], [0.08, 6.9, 36.61], [0.08, 4.71, 34.78], [0.09, 2.63, 45.24], [2.07, 3.69, 43.45], [2.07, 1.48, 41.67], [0.08, 2.52, 38.33], [2.06, 3.62, 36.57], [2.06, 1.43, 34.74], [2.07, 19.09, 45.24], [0.09, 0.4, 43.45], [0.09, 17.95, 41.67], [2.06, 19.0, 38.29], [0.08, 0.32, 36.51], [0.08, 17.85, 34.71]], "relaxed_positions_A": [[0.0, 1.98, 6.6], [1.97, 0.0, 6.94], [1.98, 0.0, 9.43], [0.0, 1.98, 10.76], [0.0, 0.0, 12.02], [1.98, 1.98, 12.02], [1.98, 0.0, 13.27], [0.0, 1.98, 14.62], [0.0, 1.98, 17.13], [1.98, 0.0, 17.49], [0.0, 1.98, 20.46], [1.98, 0.0, 20.83], [1.98, 0.0, 23.33], [0.0, 1.98, 24.68], [0.0, 0.0, 25.94], [1.98, 1.98, 25.94], [1.98, 0.0, 27.19], [0.0, 1.98, 28.55], [3.94, 1.98, 31.03], [1.99, 19.73, 31.29], [0.0, 5.93, 6.6], [1.97, 3.95, 6.94], [1.98, 3.95, 9.43], [0.0, 5.93, 10.76], [0.0, 3.95, 12.02], [1.98, 5.93, 12.02], [1.98, 3.95, 13.27], [0.0, 5.93, 14.62], [0.0, 5.93, 17.13], [1.98, 3.95, 17.49], [0.0, 5.93, 20.46], [1.98, 3.95, 20.83], [1.98, 3.95, 23.33], [0.0, 5.93, 24.68], [0.0, 3.95, 25.94], [1.98, 5.93, 25.94], [1.98, 3.95, 27.19], [0.0, 5.9, 28.51], [3.94, 5.92, 30.99], [1.99, 3.94, 31.34], [0.0, 9.88, 6.6], [1.97, 7.9, 6.94], [1.98, 7.9, 9.43], [0.0, 9.88, 10.76], [0.0, 7.9, 12.02], [1.98, 9.88, 12.02], [1.98, 7.9, 13.27], [0.0, 9.88, 14.62], [0.0, 9.88, 17.13], [1.98, 7.9, 17.49], [0.0, 9.88, 20.46], [1.98, 7.9, 20.83], [1.98, 7.9, 23.33], [0.0, 9.88, 24.68], [0.0, 7.9, 25.94], [1.98, 9.88, 25.94], [1.98, 7.9, 27.19], [0.0, 9.9, 28.52], [3.94, 9.89, 31.0], [1.99, 7.89, 31.14], [0.0, 13.83, 6.6], [1.97, 11.85, 6.94], [1.98, 11.85, 9.43], [0.0, 13.83, 10.76], [0.0, 11.85, 12.02], [1.98, 13.83, 12.02], [1.98, 11.85, 13.27], [0.0, 13.83, 14.62], [0.0, 13.83, 17.13], [1.98, 11.85, 17.49], [0.0, 13.83, 20.46], [1.98, 11.85, 20.83], [1.98, 11.85, 23.33], [0.0, 13.83, 24.68], [0.0, 11.85, 25.94], [1.98, 13.83, 25.94], [1.98, 11.85, 27.19], [0.0, 13.82, 28.54], [3.94, 13.84, 31.02], [1.99, 11.85, 31.36], [0.0, 17.78, 6.6], [1.97, 15.8, 6.94], [1.98, 15.8, 9.43], [0.0, 17.78, 10.76], [0.0, 15.8, 12.02], [1.98, 17.78, 12.02], [1.98, 15.8, 13.27], [0.0, 17.78, 14.62], [0.0, 17.78, 17.13], [1.98, 15.8, 17.49], [0.0, 17.78, 20.46], [1.98, 15.8, 20.83], [1.98, 15.8, 23.33], [0.0, 17.78, 24.68], [0.0, 15.8, 25.94], [1.98, 17.78, 25.94], [1.98, 15.8, 27.19], [0.0, 17.78, 28.49], [3.95, 17.78, 30.97], [1.99, 15.82, 31.25], [0.08, 15.79, 45.2], [2.06, 16.86, 43.41], [2.06, 14.65, 41.62], [0.08, 15.73, 38.3], [2.06, 16.77, 36.5], [2.06, 14.52, 34.76], [2.06, 12.5, 45.2], [0.08, 13.57, 43.41], [0.08, 11.35, 41.62], [2.06, 12.43, 38.36], [0.08, 13.47, 36.56], [0.08, 11.24, 34.8], [0.08, 9.21, 45.2], [2.06, 10.27, 43.41], [2.06, 8.06, 41.62], [0.08, 9.13, 38.4], [2.06, 10.19, 36.61], [2.06, 7.97, 34.84], [2.06, 5.91, 45.2], [0.08, 6.98, 43.41], [0.08, 4.77, 41.62], [2.06, 5.82, 38.39], [0.08, 6.91, 36.62], [0.08, 4.71, 34.79], [0.08, 2.62, 45.2], [2.06, 3.69, 43.41], [2.06, 1.48, 41.62], [0.08, 2.52, 38.33], [2.06, 3.62, 36.57], [2.06, 1.43, 34.74], [2.06, 19.08, 45.2], [0.08, 0.4, 43.41], [0.08, 17.94, 41.62], [2.06, 19.0, 38.28], [0.08, 0.33, 36.5], [0.08, 17.85, 34.71]], "largest_force_eV_per_A": 0.032}, "notes_on_the_results": {"warnings": ["HfTe₂ has few states at its Fermi level, which its faces, strain or doping can therefore move, and it's calculated without spin–orbit coupling.", "The comparison with measurements had no search of the whole zone, and took every spin–orbit shift from r²SCAN, so it doesn't test how the edges of Bi₂OS₂ are found here."]}, "run_times": ["structure search with the learned potential PET-MAD and D3 (136 atoms): 183 s on 16 vCPUs (Intel Xeon).", "r²SCAN+rVV10 potentials and edges of a bulk crystal in our DFT code (10 atoms): 5 s on 16 vCPUs (AMD EPYC).", "HSE06 band edges of a bulk crystal in our DFT code (10 atoms): 9 s on 16 vCPUs (AMD EPYC).", "r²SCAN+rVV10 relaxation of a slab in our DFT code, 3 runs (36 to 136 atoms): 53 to 330 s each on 16 vCPUs (Intel Xeon).", "r²SCAN+rVV10 single point of a slab in our DFT code (136 atoms): 287 s on 60 vCPUs (Intel Xeon).", "r²SCAN+rVV10 single point of a slab in our DFT code, 2 runs (36 to 100 atoms): 58 to 373 s each on 16 vCPUs (Intel Xeon).", "HSE06 band edges of Bi₂OS₂, at listed points and over the zone, in our DFT code (10 atoms): 23 s on 16 vCPUs (Intel Xeon).", "HSE06 band edges of Bi₂OS₂ over the zone, without and with spin–orbit coupling, each started from r²SCAN, in our DFT code (10 atoms): 63 s on 16 vCPUs (Intel Xeon)."]}